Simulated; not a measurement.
{"formula": "Gd5O4(TeO3)2Cl3", "space_group": "C2/m", "property": "magnetic ground state among collinear orders", "method": {"name": "r²SCAN", "program": "dft", "known_error": "On compounds whose moments are Gd's in our tests, it told rightly whether a magnet has a net moment or is an antiferromagnet in 74 of 88, and gave a net moment to 14 of the 68 antiferromagnets. Its competing phases and elements may have used any of our builds. Put on one zero, their energies agreed within 0.13 meV per atom in nine of ten, but about one magnetic run in fifty ended in another state."}, "notes": ["The moments are spins alone, and a site's is that within a sphere whose radius is about 0.4 of its atom's shortest bond.", "A label such as Gd1 counts that element's sites, in the structure's order.", "The values with spin–orbit coupling rest on a further run, with no atom moved and the spins started along c. All the others leave it out.", "The gap in r²SCAN is typically 20 to 30% too narrow, by our tests."], "caution": "Some of these results are doubtful; see the notes after them.", "structure": {"cell": {"a": 12.369, "b": 5.574, "c": 10.068, "beta": 89.74}, "sites": [["Gd", "2a", 0, 0, 0], ["Gd", "4i", 0.2897, 0, 0.1023], ["Gd", "4i", 0.4018, 0, 0.7732], ["Te", "4i", 0.0883, 0, 0.6713], ["Cl", "2d", 0, 0.5, 0.5], ["Cl", "4i", 0.1623, 0, 0.3451], ["O", "4i", 0.2322, 0, 0.7132], ["O", "8j", 0.0555, 0.2436, 0.798], ["O", "8j", 0.1448, 0.2535, 0.0573]], "relaxed_in": "r²SCAN", "starting_structure": "a guess, made by putting other elements into another crystal's structure, and relaxing or resizing it with learned potentials"}, "values": {"magnetic_order": "antiferromagnetic", "kind_of_order_is_decided_in_this_method": false, "net_moment_μB_per_formula_unit": 0.0, "site_moments_μB": {"Gd1": [6.88, -6.88], "Gd2": [6.85, -6.85], "Gd3": [6.82, -6.82]}, "with_spin_orbit": {"sizes_of_spin_moments_μB": {"Gd": 6.82}}, "without_it_on_the_same_k_points": {"sizes_of_spin_moments_μB": {"Gd": 6.84}}, "list_of_orders": [{"order": "the ground state's order (spins opposed in all of the Gd2–Gd3 pairs at 3.59 Å, all of the Gd2–Gd2 pairs at 3.61 Å, all of the Gd1–Gd2 pairs at 3.73 Å and all of the Gd3–Gd3 pairs at 6.00 Å)", "energy_meV_per_magnetic_atom": -3.1}, {"order": "spins opposed in all of the Gd2–Gd3 pairs at 3.59 Å, all of the Gd2–Gd2 pairs at 3.61 Å, all of the Gd1–Gd2 pairs at 3.73 Å and none of the Gd3–Gd3 pairs at 6.00 Å", "energy_meV_per_magnetic_atom": -3.1}, {"order": "spins opposed in all of the Gd2–Gd3 pairs at 3.59 Å, half of the Gd2–Gd2 pairs at 3.61 Å, all of the Gd1–Gd2 pairs at 3.73 Å and all of the Gd3–Gd3 pairs at 6.00 Å", "energy_meV_per_magnetic_atom": -2.8}, {"order": "parallel spins", "energy_meV_per_magnetic_atom": 0}]}, "ground_state": {"method": "r²SCAN", "program": "dft", "energy_above_hull_meV_per_atom": 0}, "notes_on_the_results": {"notes": ["By their coarse meshes of k-points, the list's energies can be several meV off.", "The magnetic order is undecided, since the lowest states are too close to rank with confidence. One of them has a net moment of 7.0 μB per formula unit, and the values are for another. Spins are opposed in all of the Gd2–Gd3 pairs at 3.59 Å and in all of the Gd2–Gd2 pairs at 3.61 Å. The pairs that Cl bridges at over 140° are Gd–Cl–Gd at 6.00 Å (180°), all opposed.", "This is the lowest state found from 30 collinear starts. The list's distances and energies, per Gd, are from rougher runs with fewer k-points, on the structure relaxed from parallel spins. With the full k-points, and relaxed only where that promised a gain, this state lies 3.1 meV per Gd below parallel spins. Relaxing this order promised next to no gain, so its structure is the one to which the parallel start relaxed. The list leaves out further states, from −2.7 up."]}}